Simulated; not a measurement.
{"subject": "Diffusion of S in place of Si, with one Si vacancy, along the coincidence interface of tetragonal MoSi2(110) with Ti(0001)", "series": ["Vacancies, alone or with a guest, diffusing along the coincidence interface of tetragonal MoSi2(110) with Ti(0001), in which the moving element changes", "Diffusion of S in place of Si, with one Si vacancy, along interfaces of MoSi2 (C11b), in which the liner or cap changes"], "method": "Plane-wave PAW r²SCAN, at a cutoff of 450 eV, with no spin–orbit coupling, zero-point energy, tunnelling or entropy. The periodic cell has 108 sites and one defect, 9.0 Å from its images. Its size is fixed, as are the atoms at its second interface, 13.5 Å away through the MoSi2 and 9.3 Å on the other side. The perfect crystal's cell has 81 sites, and meshes that are about as dense. The perfect crystal's lowest form was also relaxed in r²SCAN in a cell of 432 sites. That changes its lowest energy by -0.21 eV in r²SCAN, -0.15 eV in PBEsol and -0.17 eV in RPBE, and the segregation energies count from there. The perfect crystal's barriers are still the smaller cell's. A learned potential proposed the defect's forms and the hops between them, some of several atoms at once, from 4.5 Å into the MoSi2, where heights are negative, to 1.0 Å beyond the interface. The guest wasn't tried on the sites of the Ti or inside that, where it may lie lower. An optimiser of ours then relaxed on r²SCAN's forces the forms that might be lowest, and the forms and saddles of the lowest routes, aiming at 0.03 eV/Å, on 6 k-points and with a Gaussian smearing of 0.25 eV. Those runs had no spin. Hops in which atoms pass from site to site in a ring round the cell, or that take an antisite about half its width from the rest of the defect, were left out. Each relaxed hop was traced from end to end, in steps that move no atom by more than about 1 Å, so a short one may have no points but its ends and its top. No frequencies were calculated. Each energy is a single point on 35 k-points, with a search for lower electronic states, extrapolated from a smearing of 0.15 eV. There the program solves a few k-points and interpolates to the rest, and the search's trials take a coarser mesh. The other methods are such single points on r²SCAN's deciding structures, on 35 k-points, scaled to their own volume of MoSi2: PBEsol (330 eV, lengths × 0.9978) and RPBE (330 eV, lengths × 1.0101). Lengths, charges and moments are r²SCAN's. A route is a chain of hops that carries S on without end, at least partly along the named direction, and its migration barrier is its highest point over that defect's lowest form. A guest and its vacancy or extra atom travel together, within about half the cell's width, so routes on which they part are left out. Of the host's atoms only Si was sent from site to site, so forms and routes with antisites weren't sought, though any that turned up count. They could raise or lower the barrier. Each migration barrier counts from the lowest state in its own cell, so where the interface binds the mover it can have a higher one than the crystal and still carry more.", "known_errors": "In random cases without a gap, a second search, twice as hard and on another potential, changed the easiest direction's value by 0.03 eV on average (2% of the mean value), and by over 0.1 eV in 4 of 32, and the other direction's by 0.02 eV on average (1% of the mean value), and by over 0.1 eV in 3 of 32. In tests, mostly of metals' grain boundaries, a new search in a cell of about twice the area changed the easiest direction's value by 0.15 eV on average (8% of the mean value), and by over 0.1 eV in 7 of 12, and the other direction's by 0.13 eV on average (6% of the mean value), and by over 0.1 eV in 3 of 11. One ordered boundary or interface at 0 K isn't a real one, which is more disordered and has many routes. In MoSi2 and WSi2 a defect's energy can converge slowly with the cell's size. So a weak binding's sign may differ at a lower coverage. ", "lab_check": "This sort missed its lab check, of activation energies along wires' interfaces. Differences between liners or caps were off by 0.39 eV, or 128% of their measured size. Real liners and caps are often amorphous, and ours are crystals.", "clean_interface": {"method": "r²SCAN", "surface_cells_of_wire_and_partner": [4, 9], "angle_between_their_shortest_lattice_vectors_deg": 0.1, "wire_strain_percent": 0, "partner_principal_strains_percent": [2.8, 2.5], "wire_thickness_A": 13.5, "partner_thickness_A": 9.2, "wire_atoms_in_a_full_layer": 12, "wire_atoms_added_at_the_interface": 0, "wires_outer_layers": [{"atoms": 12, "spacing_from_the_partners_first_layer_A": 2.31}], "pairs_across_the_interface": {"Mo-Ti": {"shortest_A": 2.55, "within_3.77_A": {"pairs_per_nm2": 26.8, "mean_A": 3.3}}, "Si-Ti": {"shortest_A": 2.43, "within_3.25_A": {"pairs_per_nm2": 24.0, "mean_A": 2.73}}}, "work_of_separation_J_m2": 3.98, "work_of_parting_one_layer_within_the_wire_J_m2": 3.75, "found_by": "learned potentials' searches over translations and the number of the wire's formula units, with the lowest forms relaxed in r²SCAN. The orientation and termination were chosen, and the interface was kept sharp."}, "doubts": ["Some of these results are doubtful; see the notes after them."], "in_the_perfect_crystal": [{"defect": "S in place of Si, with one Si vacancy", "searched": {"PET-MAD": {"starts": 42, "forms": 12, "paths": 19}, "r²SCAN": {"forms": 3, "paths": 2, "further_tops_looked_at": 1}}, "forms": [{"form": "A", "S": {"neighbours_A": {"Mo": [2.46, 2.46, 2.47, 2.47]}, "next_atom_beyond_those_A": 2.86, "Voronoi_volume_A3": 15.5, "from_the_nearest_Si_site_A": 0.34, "Bader_charge_e": -0.9}, "emptiest_Si_site_before_it_was_emptied": {"neighbours_A": {"Si": [2.58, 2.63, 2.63, 2.63, 2.63, 3.2, 3.2, 3.2, 3.2], "Mo": [2.6, 2.6, 2.6, 2.6, 2.62]}, "next_atom_beyond_those_A": 4.11, "Voronoi_volume_A3": 13.4}, "nearest_atom_to_that_site_now_A": 2.23, "S_to_that_A": 2.23, "over_the_lowest_form_eV": {"r²SCAN": 0.0}}, {"form": "B", "S": {"neighbours_A": {"Mo": [2.45, 2.56, 2.56, 2.63, 2.71], "Si": [2.66, 2.67, 2.67, 2.82, 3.07, 3.07]}, "next_atom_beyond_those_A": 3.33, "Voronoi_volume_A3": 15.0, "from_the_nearest_Si_site_A": 0.15, "Bader_charge_e": -0.87}, "emptiest_Si_site_before_it_was_emptied": {"neighbours_A": {"Si": [2.58, 2.63, 2.63, 2.63, 2.63, 3.2, 3.2, 3.2, 3.2], "Mo": [2.6, 2.6, 2.6, 2.6, 2.62]}, "next_atom_beyond_those_A": 4.11, "Voronoi_volume_A3": 13.4}, "nearest_atom_to_that_site_now_A": 2.43, "S_to_that_A": 2.5, "over_the_lowest_form_eV": {"r²SCAN": 0.4}}, {"form": "C", "S": {"neighbours_A": {"Mo": [2.51, 2.51, 2.55, 2.55, 2.68], "Si": [2.6, 2.69, 2.69, 2.76, 2.76]}, "next_atom_beyond_those_A": 3.22, "Voronoi_volume_A3": 13.7, "from_the_nearest_Si_site_A": 0.09, "Bader_charge_e": -0.92}, "emptiest_Si_site_before_it_was_emptied": {"neighbours_A": {"Si": [2.58, 2.63, 2.63, 2.63, 2.63, 3.2, 3.2, 3.2, 3.2], "Mo": [2.6, 2.6, 2.6, 2.6, 2.62]}, "next_atom_beyond_those_A": 4.11, "Voronoi_volume_A3": 13.4}, "nearest_atom_to_that_site_now_A": 2.45, "S_to_that_A": 3.15, "over_the_lowest_form_eV": {"r²SCAN": 0.49}}], "main_hops": [{"hop": 1, "between_forms": ["B", "B"], "atoms_that_move_A": [["S", 2.37]], "S_at_the_top": {"neighbours_A": {"Mo": [2.32, 2.37, 2.62], "Si": [2.38, 2.49]}, "next_atom_beyond_those_A": 2.94, "Voronoi_volume_A3": 16.4, "Bader_charge_e": -0.92}, "top_over_its_two_ends_eV": {"r²SCAN": [0.71, 0.71]}, "top_over_the_lowest_form_eV": {"r²SCAN": 1.1}}, {"hop": 2, "between_forms": ["B", "C"], "atoms_that_move_A": [["Si", 2.46]], "Si_at_the_top": {"neighbours_A": {"Si": [2.36, 2.39], "Mo": [2.38, 2.39]}, "next_atom_beyond_those_A": 2.88, "Voronoi_volume_A3": 16.5, "Bader_charge_e": 0.03}, "top_over_its_two_ends_eV": {"r²SCAN": [0.75, 0.66]}, "top_over_the_lowest_form_eV": {"r²SCAN": 1.15}}], "lowest_route_in_any_direction": {"hops_in_a_repeat": 10, "repeat_A": 4.53, "highest_hop": 2, "migration_barrier_eV": {"r²SCAN": 1.15, "PBEsol": 1.12, "RPBE": 1.05}}}], "at_the_interface": [{"defect": "S in place of Si, with one Si vacancy", "searched": {"PET-MAD": {"starts": 176, "forms": 144, "paths": 273}, "r²SCAN": {"forms": 17, "paths": 15, "further_tops_looked_at": 11}}, "forms": [{"form": "A", "S": {"height_A": -0.61, "neighbours_A": {"Ti": [2.31, 2.41, 2.42], "Mo": [2.36, 2.39]}, "next_atom_beyond_those_A": 3.02, "Voronoi_volume_A3": 15.2, "from_the_nearest_Si_site_A": 0.85}, "emptiest_Si_site_before_it_was_emptied": {"height_A": -1.45, "neighbours_A": {"Mo": [2.42, 2.59, 2.64, 2.64], "Si": [2.42, 2.56, 2.56, 2.59, 3.0, 3.0], "Ti": [2.43]}, "next_atom_beyond_those_A": 3.95, "Voronoi_volume_A3": 12.7}, "nearest_atom_to_that_site_now_A": 1.91, "S_to_that_A": 1.97, "over_the_lowest_form_eV": {"r²SCAN": 0.0}}, {"form": "B", "S": {"height_A": -0.79, "neighbours_A": {"Ti": [2.37, 2.48, 2.48], "Mo": [2.39, 2.39, 2.68]}, "next_atom_beyond_those_A": 3.18, "Voronoi_volume_A3": 15.2, "from_the_nearest_Si_site_A": 0.83}, "emptiest_Si_site_before_it_was_emptied": {"height_A": -1.45, "neighbours_A": {"Mo": [2.42, 2.59, 2.64, 2.64], "Si": [2.42, 2.56, 2.56, 2.59, 3.0, 3.0], "Ti": [2.43]}, "next_atom_beyond_those_A": 3.95, "Voronoi_volume_A3": 12.7}, "nearest_atom_to_that_site_now_A": 1.88, "S_to_that_A": 1.88, "over_the_lowest_form_eV": {"r²SCAN": 0.09}}, {"form": "C", "S": {"height_A": -1.35, "neighbours_A": {"Ti": [2.32], "Mo": [2.41, 2.49, 2.49, 2.51], "Si": [2.57, 2.68, 2.7, 2.7]}, "next_atom_beyond_those_A": 3.09, "Voronoi_volume_A3": 12.7, "from_the_nearest_Si_site_A": 0.11}, "emptiest_Si_site_before_it_was_emptied": {"height_A": -1.45, "neighbours_A": {"Mo": [2.42, 2.59, 2.64, 2.64], "Si": [2.42, 2.56, 2.56, 2.59, 3.0, 3.0], "Ti": [2.43]}, "next_atom_beyond_those_A": 3.95, "Voronoi_volume_A3": 12.7}, "nearest_atom_to_that_site_now_A": 1.56, "S_to_that_A": 5.22, "host_atoms_well_off_their_sites": 1, "over_the_lowest_form_eV": {"r²SCAN": 0.32}}, {"form": "D", "S": {"height_A": -0.41, "neighbours_A": {"Si": [2.2], "Ti": [2.24, 2.53, 2.73], "Mo": [2.36, 2.48]}, "next_atom_beyond_those_A": 3.15, "Voronoi_volume_A3": 14.5, "from_the_nearest_Si_site_A": 1.4}, "emptiest_Si_site_before_it_was_emptied": {"height_A": -1.45, "neighbours_A": {"Mo": [2.42, 2.59, 2.62, 2.62], "Si": [2.43, 2.58, 2.58, 2.59, 3.0, 3.0], "Ti": [2.44]}, "next_atom_beyond_those_A": 3.96, "Voronoi_volume_A3": 12.7}, "nearest_atom_to_that_site_now_A": 1.42, "S_to_that_A": 4.73, "host_atoms_well_off_their_sites": 1, "over_the_lowest_form_eV": {"r²SCAN": 1.79}}, {"form": "E", "S": {"height_A": -0.95, "neighbours_A": {"Mo": [2.25, 2.3, 2.52], "Si": [2.3], "Ti": [2.39, 2.6]}, "next_atom_beyond_those_A": 3.31, "Voronoi_volume_A3": 14.2, "from_the_nearest_Si_site_A": 1.15, "moment_muB": 0.0}, "emptiest_Si_site_before_it_was_emptied": {"height_A": -1.45, "neighbours_A": {"Mo": [2.42, 2.59, 2.64, 2.64], "Si": [2.42, 2.56, 2.56, 2.59, 3.0, 3.0], "Ti": [2.43]}, "next_atom_beyond_those_A": 3.95, "Voronoi_volume_A3": 12.7}, "nearest_atom_to_that_site_now_A": 1.67, "S_to_that_A": 4.67, "host_atoms_well_off_their_sites": 2, "over_the_lowest_form_eV": {"r²SCAN": 2.09}}], "main_hops": [{"hop": 1, "between_forms": ["E", "C"], "atoms_that_move_A": [["S", 1.42], ["Si", 1.33], ["Si", 0.83]], "S_at_the_top": {"height_A": -1.13, "neighbours_A": {"Mo": [2.25, 2.31, 2.37], "Ti": [2.32], "Si": [2.44]}, "next_atom_beyond_those_A": 2.98, "Voronoi_volume_A3": 14.1, "moment_muB": 0.0}, "top_over_its_two_ends_eV": {"r²SCAN": [0.09, 1.86]}, "top_over_the_lowest_form_eV": {"r²SCAN": 2.18}}, {"hop": 2, "between_forms": ["one that isn't listed", "A"], "atoms_that_move_A": [["Si", 2.47], ["Si", 2.4], ["Ti", 1.03], ["Ti", 0.97], ["S", 0.86]], "S_at_the_top": {"height_A": -0.46, "neighbours_A": {"Ti": [2.27, 2.38, 2.47], "Mo": [2.31, 2.38], "Si": [2.61]}, "next_atom_beyond_those_A": 3.2, "Voronoi_volume_A3": 14.6}, "top_over_the_lowest_form_eV": {"r²SCAN": 2.19}}, {"hop": 3, "between_forms": ["D", "A"], "atoms_that_move_A": [["Si", 2.49], ["Si", 2.43], ["Ti", 1.04], ["Ti", 0.98], ["S", 0.91]], "S_at_the_top": {"height_A": -0.52, "neighbours_A": {"Si": [2.22], "Ti": [2.25, 2.47, 2.66], "Mo": [2.32, 2.36]}, "next_atom_beyond_those_A": 3.15, "Voronoi_volume_A3": 14.0}, "top_over_its_two_ends_eV": {"r²SCAN": [0.52, 2.31]}, "top_over_the_lowest_form_eV": {"r²SCAN": 2.31}}], "lowest_route_along_[-111]": {"hops_in_a_repeat": 12, "repeat_A": {"[-111]": 4.54, "the normal to [-111]": 7.84}, "highest_hop": 3, "migration_barrier_eV": {"r²SCAN": 2.31, "PBEsol": 2.24, "RPBE": 2.14}}, "lowest_route_along_the_normal_to_[-111]": {"hops_in_a_repeat": 12, "repeat_A": {"[-111]": 4.54, "the normal to [-111]": 7.84}, "highest_hop": 3, "migration_barrier_eV": {"r²SCAN": 2.31, "PBEsol": 2.24, "RPBE": 2.14}}}], "result": {"in the perfect crystal": {"migration_barrier_eV": {"r²SCAN": 1.15, "PBEsol": 1.12, "RPBE": 1.05}}, "along [-111]": {"migration_barrier_eV": {"r²SCAN": 2.31, "PBEsol": 2.24, "RPBE": 2.14}}, "along the normal to [-111]": {"migration_barrier_eV": {"r²SCAN": 2.31, "PBEsol": 2.24, "RPBE": 2.14}}, "segregation_energy_eV_negative_if_bound": {"r²SCAN": -2.3, "PBEsol": -2.17, "RPBE": -2.16}, "easiest_top_over_the_lowest_state_in_the_perfect_crystal_eV": {"r²SCAN": 0.01, "PBEsol": 0.06, "RPBE": -0.02}, "easiest_direction_less_the_perfect_crystal_eV": {"r²SCAN": 1.16, "PBEsol": 1.12, "RPBE": 1.09}, "agreement": "The methods agree on the sign. In r²SCAN, PBEsol and RPBE the migration barrier is higher along the interface. They span 0.07 eV, or 6% of the largest.", "with_the_segregation_energy_counted": {"about": "That difference plus the segregation energy is the change in the activation energy of the flux that this defect carries, while it's dilute and in equilibrium with the perfect crystal. A strongly bound one soon fills its sites, and then gains less. Another defect may carry more.", "easiest_direction_less_the_perfect_crystal_eV": {"r²SCAN": -1.13, "PBEsol": -1.06, "RPBE": -1.07}, "agreement": "The methods agree on the sign. In r²SCAN, PBEsol and RPBE that flux has a lower activation energy along the interface. They span 0.07 eV, or 6% of the largest."}, "log10_rates": {"about": "The common logarithm of (kT/h) exp(−E/kT), per second, with that migration barrier as E. The prefactor is assumed, and entropies and correlation are left out, so it may be off by a few powers of ten. It's for a defect that is already there.", "at_100_C": {"easiest direction": {"r²SCAN": -18.3, "PBEsol": -17.4, "RPBE": -16.0, "spread": 2.3}, "perfect crystal": {"r²SCAN": -2.6, "PBEsol": -2.2, "RPBE": -1.3, "spread": 1.3}}, "at_400_C": {"easiest direction": {"r²SCAN": -4.1, "PBEsol": -3.6, "RPBE": -2.9, "spread": 1.2}, "perfect crystal": {"r²SCAN": 4.5, "PBEsol": 4.8, "RPBE": 5.3, "spread": 0.8}}}}, "structures": {"of": "S in place of Si, with one Si vacancy, at the interface, relaxed in r²SCAN", "cell_A": [[9.0347, 0.0, 0.0], [4.4959, 7.8367, 0.0], [-0.3944, -0.2284, 22.7739]], "interface_at_z_A": 11.39, "symbols": "Mo Mo Mo Mo Ti Ti Ti Ti Ti Ti Ti Ti Ti Si Si Si Si Si Si Si Si Mo Mo Mo Mo Mo Mo Mo Mo Mo Mo Mo Mo Mo Mo Mo Mo Mo Mo Mo Mo Ti Ti Ti Ti Ti Ti Ti Ti Ti Ti Ti Ti Ti Ti Ti Ti Ti Ti Ti Ti Ti Ti Ti Ti Ti Ti Ti Si Si Si Si Si Si Si Si Si Si Si Si Si Si Si Si Si Si Si Si Si Si Si Si Si Si Si Si Si Si Si Si Si Si Si Si Si Si S", "lowest_form_A": [[8.25, 0.44, 21.75], [3.74, 0.44, 21.77], [10.5, 4.36, 21.64], [5.99, 4.35, 21.75], [4.44, 4.38, 19.38], [5.99, 6.97, 19.55], [2.94, 1.77, 19.32], [7.57, 4.38, 19.37], [8.99, 6.92, 19.32], [5.99, 1.74, 19.54], [10.52, 4.36, 19.08], [12.01, 6.93, 19.38], [9.07, 1.8, 19.37], [1.51, 1.67, 21.55], [8.19, 3.02, 21.57], [5.98, 1.74, 21.97], [3.77, 3.0, 21.55], [3.79, 5.7, 21.58], [10.47, 7.03, 21.55], [8.19, 5.73, 21.55], [6.0, 6.98, 21.98], [5.22, 6.54, 1.22], [9.76, 6.55, 1.16], [3.0, 2.64, 1.16], [7.54, 2.65, 1.22], [6.37, 4.6, 3.45], [10.89, 4.59, 3.42], [4.13, 0.68, 3.46], [8.64, 0.67, 3.44], [7.5, 2.65, 5.71], [2.98, 2.64, 5.7], [9.75, 6.55, 5.69], [5.24, 6.56, 5.7], [8.59, 0.67, 7.92], [4.14, 0.7, 7.94], [10.86, 4.58, 7.93], [6.36, 4.6, 8.0], [5.19, 6.6, 10.17], [9.85, 6.51, 10.19], [2.96, 2.68, 10.18], [7.38, 2.72, 10.32], [4.64, 2.61, 12.49], [6.11, 5.18, 12.56], [3.25, -0.1, 11.83], [7.59, 2.61, 12.85], [9.0, 5.19, 12.49], [6.08, 0.08, 12.5], [1.46, 2.59, 12.5], [3.09, 5.23, 12.4], [0.04, 0.1, 12.55], [4.53, 4.34, 14.77], [6.06, 6.99, 14.77], [3.06, 1.67, 14.69], [7.53, 4.38, 14.87], [8.99, 7.0, 14.71], [6.0, 1.72, 14.88], [10.58, 4.38, 14.7], [12.06, 6.95, 14.74], [9.07, 1.71, 14.89], [4.53, 2.61, 17.13], [6.01, 5.3, 17.15], [2.98, -0.01, 17.04], [7.49, 2.6, 17.18], [9.03, 5.26, 17.03], [6.05, 0.02, 17.13], [1.55, 2.6, 17.02], [3.05, 5.26, 17.03], [0.06, -0.04, 17.15], [3.03, 0.04, 1.25], [9.77, 1.33, 1.17], [7.52, 0.01, 1.16], [5.23, 1.31, 1.25], [5.25, 3.94, 1.16], [12.01, 5.24, 1.09], [9.78, 3.94, 1.09], [7.51, 5.24, 1.17], [8.64, 5.9, 3.44], [6.35, 7.2, 3.46], [4.11, 5.9, 3.45], [10.87, 7.2, 3.44], [6.4, 1.99, 3.48], [4.1, 3.29, 3.43], [1.87, 2.0, 3.44], [8.63, 3.29, 3.46], [9.75, 3.94, 5.71], [7.49, 5.24, 5.75], [5.26, 3.95, 5.72], [2.96, 5.24, 5.68], [7.52, 0.04, 5.73], [5.24, 1.33, 5.76], [3.0, 0.03, 5.72], [0.71, 1.33, 5.72], [1.86, 1.96, 7.97], [8.62, 3.24, 8.1], [6.37, 1.99, 8.06], [4.11, 3.29, 7.99], [4.13, 5.92, 7.9], [10.87, 7.22, 7.98], [8.62, 5.94, 8.02], [6.36, 7.24, 8.02], [7.54, 0.07, 10.28], [5.13, 1.25, 10.28], [5.19, 4.02, 10.32], [2.98, 5.28, 9.94], [9.77, 3.96, 10.29], [7.48, 5.42, 10.27], [1.46, 0.92, 10.77]], "top_of_the_easiest_route_A": [[8.25, 0.44, 21.75], [3.74, 0.44, 21.77], [10.5, 4.36, 21.64], [5.99, 4.35, 21.75], [4.44, 4.38, 19.38], [5.99, 6.97, 19.55], [2.94, 1.77, 19.32], [7.57, 4.38, 19.37], [8.99, 6.92, 19.32], [5.99, 1.74, 19.54], [10.52, 4.36, 19.08], [12.01, 6.93, 19.38], [9.07, 1.8, 19.37], [1.51, 1.67, 21.55], [8.19, 3.02, 21.57], [5.98, 1.74, 21.97], [3.77, 3.0, 21.55], [3.79, 5.7, 21.58], [10.47, 7.03, 21.55], [8.19, 5.73, 21.55], [6.0, 6.98, 21.98], [5.24, 6.52, 1.22], [9.78, 6.53, 1.16], [3.01, 2.61, 1.16], [7.55, 2.62, 1.22], [6.4, 4.55, 3.45], [10.92, 4.55, 3.44], [4.16, 0.64, 3.46], [8.67, 0.63, 3.46], [7.55, 2.58, 5.72], [3.03, 2.58, 5.7], [9.79, 6.49, 5.7], [5.28, 6.49, 5.72], [8.69, 0.6, 7.98], [4.2, 0.63, 7.92], [10.92, 4.52, 7.96], [6.41, 4.49, 8.01], [5.35, 6.53, 10.16], [9.79, 6.53, 10.15], [3.0, 2.59, 10.21], [7.66, 2.33, 10.26], [4.49, 2.76, 12.42], [5.98, 5.54, 12.64], [2.88, 0.37, 12.52], [7.39, 2.82, 12.71], [8.91, 5.31, 12.43], [6.04, 0.08, 12.46], [1.39, 2.7, 12.51], [2.82, 5.32, 11.65], [-0.11, 0.16, 12.54], [4.41, 4.43, 14.71], [5.95, 7.16, 14.85], [2.99, 1.86, 14.83], [7.46, 4.44, 14.87], [8.88, 7.07, 14.74], [5.92, 1.81, 14.82], [10.5, 4.53, 14.63], [12.0, 7.0, 14.71], [8.94, 1.83, 14.81], [4.53, 2.69, 17.12], [5.96, 5.35, 17.13], [2.94, 0.02, 17.13], [7.44, 2.62, 17.17], [8.99, 5.3, 17.01], [5.98, 0.07, 17.1], [1.44, 2.68, 17.0], [3.0, 5.29, 16.98], [0.0, 0.04, 17.15], [3.05, 0.01, 1.25], [9.79, 1.31, 1.17], [7.54, -0.01, 1.16], [5.25, 1.29, 1.25], [5.26, 3.92, 1.17], [12.02, 5.21, 1.09], [9.8, 3.92, 1.09], [7.53, 5.22, 1.17], [8.67, 5.86, 3.44], [6.38, 7.15, 3.47], [4.14, 5.86, 3.46], [10.9, 7.15, 3.44], [6.43, 1.95, 3.48], [4.13, 3.24, 3.44], [1.9, 1.95, 3.43], [8.66, 3.25, 3.47], [9.81, 3.89, 5.75], [7.53, 5.18, 5.74], [5.29, 3.89, 5.72], [3.0, 5.18, 5.7], [7.56, -0.02, 5.72], [5.29, 1.26, 5.75], [3.04, -0.03, 5.71], [0.77, 1.27, 5.73], [1.93, 1.88, 8.02], [8.69, 3.21, 8.04], [6.43, 1.9, 8.04], [4.14, 3.18, 7.95], [4.13, 5.87, 7.98], [10.93, 7.12, 7.99], [8.66, 5.84, 7.98], [6.44, 7.15, 7.98], [0.88, 1.23, 10.28], [7.58, -0.22, 10.25], [5.2, 1.29, 10.25], [4.62, 4.29, 10.05], [0.84, 3.97, 10.26], [7.02, 4.59, 10.48], [3.1, -1.14, 10.87]]}, "notes_on_the_results": {"doubts": ["For S in place of Si, with one Si vacancy, at the interface: the host can rebuild around it into a structure that is 1.50 eV lower in r²SCAN, at the relaxations' settings. That was set aside, so its forms here are only metastable, and a route through rebuilt ones might have a lower top.", "For S in place of Si, with one Si vacancy, at the interface: it probably lies lower just beyond the searched zone, so it may not stay at the interface.", "For S in place of Si, with one Si vacancy, at the interface: its highest hop along [-111] moves 5 atoms at once, by 7.9 Å in all, in a cell only 9.0 Å wide, so its barrier may depend on that width.", "For S in place of Si, with one Si vacancy, at the interface: its highest hop along the normal to [-111] moves 5 atoms at once, by 7.9 Å in all, in a cell only 9.0 Å wide, so its barrier may depend on that width."]}, "run_times": ["search for forms and paths on the learned potential PET-MAD, 2 runs (107 atoms): 1,172 to 1,662 s each on 16 vCPUs (AMD EPYC, Intel Xeon).", "r²SCAN relaxations of forms, paths and saddles in the DFT code, 15 runs (107 atoms): 12 to 119 s each on one H100.", "force constants on the learned potential PET-MAD, from which DFT's optimiser starts, 11 runs (107 atoms): 29 to 122 s each on 8 vCPUs (AMD EPYC, Intel Xeon).", "search for forms and paths on the learned potential PET-MAD, 16 runs (80 to 107 atoms): 2 to 311 s each on 8 vCPUs (AMD EPYC, Intel Xeon).", "r²SCAN single point, with a search for lower electronic states, in the DFT code, 14 runs (80 to 108 atoms): 231 to 2,250 s each on 8 vCPUs (AMD EPYC, AMD EPYC 9755, Intel Xeon).", "r²SCAN single point, with a search for lower electronic states, in the DFT code, in which at least one calculation stopped for want of memory, 2 runs (107 atoms): 1,604 to 1,934 s each on 8 vCPUs (AMD EPYC 9755).", "r²SCAN single point, with a search for lower electronic states, in the DFT code, 4 runs (107 to 432 atoms): 53 to 88 s each on one H100.", "PBEsol stresses of the perfect crystal, for its lattice, in the DFT code (3 atoms): 20 s on 16 vCPUs (AMD EPYC).", "PBEsol single point, with a search for lower electronic states, in the DFT code, 9 runs (80 to 108 atoms): 78 to 453 s each on 8 vCPUs (AMD EPYC, AMD EPYC 9755, Intel Xeon).", "RPBE stresses of the perfect crystal, for its lattice, in the DFT code (3 atoms): 19 s on 16 vCPUs (AMD EPYC).", "RPBE single point, with a search for lower electronic states, in the DFT code, 9 runs (80 to 108 atoms): 89 to 416 s each on 8 vCPUs (AMD EPYC, AMD EPYC 9755).", "r²SCAN relaxations of forms, paths and saddles in the DFT code, 4 runs (80 atoms): 75 to 953 s each on 8 vCPUs (Intel Xeon).", "r²SCAN relaxation (80 atoms): 58 s on 8 vCPUs (AMD EPYC).", "rev-vdW-DF2 stresses of the perfect crystal, for its lattice, in the DFT code (3 atoms): 36 s on 16 vCPUs (Intel Xeon).", "rev-vdW-DF2 single point, with a search for lower electronic states, in the DFT code, 2 runs (80 to 81 atoms): 112 to 144 s each on 8 vCPUs (AMD EPYC, Intel Xeon).", "r²SCAN relaxation (431 atoms): 15 s on one H100.", "PBEsol single point, with a search for lower electronic states, in the DFT code, 2 runs (431 to 432 atoms): 21 to 35 s each on one H100.", "RPBE single point, with a search for lower electronic states, in the DFT code, 2 runs (431 to 432 atoms): 21 to 32 s each on one H100.", "rev-vdW-DF2 single point, with a search for lower electronic states, in the DFT code, 2 runs (431 to 432 atoms): 26 to 34 s each on one H100."]}